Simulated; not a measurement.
{"property": "how strain changes a point defect's energies", "host": "germanium", "formula": "Ge", "defect": "C on a site of Ge paired with S on a site of Ge", "symbol": "C_Ge–S_Ge", "method": "Plane-wave PAW DFT, in a supercell of 256 sites with one k-point away from Γ, Gaussian smearing of 0.01 eV and no symmetry, at 0 K and without vibrations, dispersion or spin–orbit coupling. Each charge starts from its own lowest site, structure and spin, which a search of many sites, rebonded shapes and random moves had found in r²SCAN and HSE06, without strain and with an older build. HSE06 relaxed the atoms to 0.005 eV/Å without strain, and to 0.01 at each strain of the series. DD-r²SCAN and r²SCAN each moved the atoms again, without strain. Each method has its own lattice and elastic constants, and its cutoff's middle is 390 eV in HSE06, 450 eV in DD-r²SCAN and 450 eV in r²SCAN. DD-r²SCAN is a dielectric-dependent global hybrid on r²SCAN, whose 5.8% of exact exchange is the inverse of r²SCAN's optical permittivity. Each relaxed cell was searched for lower electronic states, with an open shell's net spin held. A strained one starts from the unstrained structure and magnetic order, so another form may come lower under strain. Dipoles come from the stress less the perfect supercell's, averaged over the defect's own symmetry. Charged formation energies have Kumagai and Oba's correction, with r²SCAN's static permittivity and its slope in the strain. Their dipoles take the band edge's own slope, in place of the program's estimated offset.", "known_error": "Against measurements, and as a share of their mean size, HSE06 missed the volumes of 12 dopants in Si, Ge, GaAs and diamond by 20% on average, the pressure shifts of 16 levels in Si, Ge, GaAs and InP by 19%, and the traceless dipoles of 6 defects in Si and diamond by 26%, with every clear sign right. Most of those levels' shifts are largely the band's own. No other host was checked, and so no oxide or nitride.", "definitions": "Strain and stress are positive in tension. The conventional cell's a lies along x and its b in the plane of x and y, and tensors are listed as xx, yy, zz, yz, xz and xy. The elastic dipole is minus the formation energy's slope in the strain, with the atoms' chemical potentials fixed. The relaxation volume is that energy's slope in the pressure, where 1 Å³ is 6.24 meV/GPa. It's the crystal's change of volume at a fixed number of sites. An atom's listed neighbours are only its nearest, and may leave out bonds that are over about a tenth longer. A charged defect's values depend on where its electrons go, and have the Fermi level tied to the valence band's top unless they name the conduction band. Where a strain splits either edge, dipoles and slopes take its mean, while the series takes the highest valence state and the lowest conduction one. Germanium's gap and conduction edge are taken at L, as in the real crystal, though a method can put Γ lower. Under biaxial strain the crystal is a film on the named plane with a free face, and under uniaxial stress a bar along the named direction with free sides, both by linear elasticity. Slopes are for the printed orientation under each equivalent plane or direction. The series takes at each sign the one that lowers the energy most, as if the defect could turn. Each charge is oriented and turned by itself, so the difference of two charges' printed slopes needn't be a level's.", "notes": ["In this host relaxation volumes, and the slopes that follow from them, depend on the supercell's size. In r²SCAN a larger supercell changed 9 of 13 tested states' relaxation volumes in this host by 12 to 36%."], "host_crystal": {"space_group": "Fd-3m", "a_b_c_Å": {"HSE06": [5.686, 5.686, 5.686], "DD-r²SCAN": [5.667, 5.667, 5.667], "r²SCAN": [5.676, 5.676, 5.676]}, "volume_per_atom_Å3": {"HSE06": 22.98, "DD-r²SCAN": 22.75, "r²SCAN": 22.86}, "bulk_modulus_GPa": {"HSE06": 72, "DD-r²SCAN": 74, "r²SCAN": 72}, "elastic_constants_in_HSE06_GPa": {"C11": 128, "C12": 44, "C44": 68}, "band_gap_eV": {"HSE06": 0.74, "DD-r²SCAN": 0.67, "r²SCAN": 0.43}, "gap_under_pressure_meV_per_GPa": {"HSE06": 50.6, "DD-r²SCAN": 48.3, "r²SCAN": 46.5}, "dipole_to_add_per_unit_charge_for_the_conduction_band_in_HSE06_eV": [3.7, 3.7, 3.7, 0.0, 0.0, 0.0]}, "states": [{"charge": 1, "net_spin_μB": 1, "structure_in_HSE06": {"point_group_within_0.04_Å": "3m", "in_words": "One S has 3 Ge at 2.41 Å, and lies 0.23 Å from a site of Ge, which in the perfect crystal has 4 neighbours at a mean 2.46 Å. One C has 3 Ge at 2.00 Å, and lies 0.64 Å from a site of Ge, which in the perfect crystal has 4 neighbours at a mean 2.46 Å. The host's other largest moves are Ge by 0.34 Å, Ge by 0.34 Å and Ge by 0.34 Å. The largest moments, in μB, are 0.55 on C.", "nearest_atoms_Å": ["S -0.96 0.96 -0.96", "C 0.96 -0.96 0.96", "Ge 1.90 -1.90 -0.53", "Ge -0.53 -1.90 1.90", "Ge 1.90 0.53 1.90", "Ge -2.31 2.31 0.52", "Ge -2.31 -0.52 -2.31", "Ge 0.52 2.31 -2.31"]}, "Bader_charges_and_volumes_in_HSE06": "S -0.83 e and 28.2 Å³; C -1.18 e and 17.5 Å³", "elastic_dipole_eV": {"HSE06": [-7.7, -7.7, -7.7, -6.3, 6.3, -6.3], "DD-r²SCAN": [-7.4, -7.4, -7.4, -6.2, 6.2, -6.2], "r²SCAN": [-7.2, -7.2, -7.2, -6.0, 6.0, -6.0]}, "relaxation_volume_Å3": {"HSE06": -17.0, "DD-r²SCAN": -16.1, "r²SCAN": -16.0}, "relaxation_volume_with_the_Fermi_level_at_the_conduction_band_Å3": {"HSE06": -8.9, "DD-r²SCAN": -8.4, "r²SCAN": -8.6}, "slopes_of_the_formation_energy": {"meV_per_%_of_biaxial_strain": {"(0 0 1), (0 1 0), (1 0 0)": {"HSE06": 100, "DD-r²SCAN": 97, "r²SCAN": 93}}, "meV_per_%_of_strain_under_uniaxial_stress": {"[1 1 0], [1 0 -1], [0 1 1]": {"HSE06": 114, "DD-r²SCAN": 110, "r²SCAN": 107}, "[1 -1 0], [1 0 1], [0 1 -1]": {"HSE06": -16, "DD-r²SCAN": -16, "r²SCAN": -16}}}}, {"charge": 0, "net_spin_μB": 0, "structure_in_HSE06": {"point_group_within_0.04_Å": "3m", "in_words": "One S has 3 Ge at 2.40 Å, and lies 0.25 Å from a site of Ge, which in the perfect crystal has 4 neighbours at a mean 2.46 Å. One C has 3 Ge at 1.94 Å, and lies 0.62 Å from a site of Ge, which in the perfect crystal has 4 neighbours at a mean 2.46 Å. The host's other largest moves are Ge by 0.40 Å, Ge by 0.40 Å and Ge by 0.40 Å.", "nearest_atoms_Å": ["S -0.96 -0.96 0.96", "C 0.96 0.96 -0.96", "Ge 1.88 -0.48 -1.88", "Ge -0.48 1.88 -1.88", "Ge 1.88 1.88 0.48", "Ge -2.30 -2.30 -0.52", "Ge 0.52 -2.30 2.30", "Ge -2.30 0.52 2.30"]}, "Bader_charges_and_volumes_in_HSE06": "S -0.81 e and 27.8 Å³; C -1.40 e and 17.9 Å³", "elastic_dipole_eV": {"HSE06": [-8.2, -8.2, -8.2, -6.7, -6.7, 6.7], "DD-r²SCAN": [-7.8, -7.8, -7.8, -6.4, -6.4, 6.4], "r²SCAN": [-7.4, -7.4, -7.4, -6.0, -6.0, 6.0]}, "relaxation_volume_Å3": {"HSE06": -18.2, "DD-r²SCAN": -16.9, "r²SCAN": -16.4}, "slopes_of_the_formation_energy": {"meV_per_%_of_biaxial_strain": {"(0 0 1), (0 1 0), (1 0 0)": {"HSE06": 107, "DD-r²SCAN": 101, "r²SCAN": 96}}, "meV_per_%_of_strain_under_uniaxial_stress": {"[1 1 0], [1 0 -1], [0 1 -1]": {"HSE06": -16, "DD-r²SCAN": -16, "r²SCAN": -14}, "[1 -1 0], [0 1 1], [1 0 1]": {"HSE06": 121, "DD-r²SCAN": 115, "r²SCAN": 108}}}}], "levels": [{"transition": "(+1/0)", "above_the_valence_band_eV": {"HSE06": 0.24, "DD-r²SCAN": 0.2, "r²SCAN": 0.06}, "growth_of_its_distance_from_the_valence_band_meV_per_GPa": {"HSE06": -7, "DD-r²SCAN": -5, "r²SCAN": -3}, "growth_of_its_distance_from_the_conduction_band_meV_per_GPa": {"HSE06": 58, "DD-r²SCAN": 53, "r²SCAN": 49}}], "agreement_of_the_methods": "Each of the defect's volumes and slopes has 3 methods. Of the 11 that aren't close to zero, they agree on every sign, and their range is a median 10% of the largest size. They agree on the order of the charges' volumes.", "series_in_HSE06": {"hydrostatic_pressure": {"volume_change_%": [-1.5, 0.0, 1.5], "pressure_GPa": [1.13, 0.0, -1.04], "band_gap_eV": [0.796, 0.74, 0.686], "charge_+1": {"change_in_formation_energy_meV": [-120, 0, 111], "the_same_at_the_conduction_band_meV": [-64, 0, 57], "mean_distance_from_S_to_its_3_nearest_Ge_Å": [2.399, 2.408, 2.418], "mean_distance_from_C_to_its_3_nearest_Ge_Å": [1.987, 1.996, 2.003]}, "charge_0": {"change_in_formation_energy_meV": [-128, 0, 118], "mean_distance_from_S_to_its_3_nearest_Ge_Å": [2.392, 2.402, 2.412], "mean_distance_from_C_to_its_3_nearest_Ge_Å": [1.933, 1.94, 1.945]}, "(+1/0)_above_the_valence_band_eV": [0.23, 0.238, 0.245]}, "biaxial_strain_on_(0 0 1)_unless_another_is_named": {"strain_%": [-2.0, -1.0, 0.0, 1.0, 2.0], "stress_GPa": [-3.05, -1.47, 0.0, 1.36, 2.62], "volume_change_per_unit_strain": 1.3, "band_gap_eV": [0.715, 0.735, 0.74, 0.598, 0.45], "rise_of_the_valence_top_beyond_its_mean_slope_meV": [101, 48, 0, 91, 179], "what_spin–orbit_coupling_would_add_to_that_rise_meV": [1, 0, 0, -35, -54], "charge_+1": {"change_in_formation_energy_meV": [-136, -61, 0, 183, 346], "the_same_at_the_conduction_band_meV": [-162, -67, 0, 40, 56], "mean_distance_from_S_to_its_3_nearest_Ge_Å": [2.391, 2.399, 2.408, 2.417, 2.426], "mean_distance_from_C_to_its_3_nearest_Ge_Å": [1.981, 1.988, 1.996, 2.002, 2.009]}, "charge_0": {"change_in_formation_energy_meV": [-256, -117, 0, 97, 175], "mean_distance_from_S_to_its_3_nearest_Ge_Å": [2.383, 2.392, 2.402, 2.411, 2.422], "mean_distance_from_C_to_its_3_nearest_Ge_Å": [1.929, 1.934, 1.94, 1.945, 1.95]}, "(+1/0)_above_the_valence_band_eV": [0.118, 0.182, 0.238, 0.153, 0.067]}, "uniaxial_stress_along_[1 1 0]_unless_another_is_named": {"strain_%": [-1.0, 0.0, 1.0], "stress_GPa": [-1.42, 0.0, 1.35], "volume_change_per_unit_strain": 0.64, "band_gap_eV": [0.639, 0.74, 0.616], "rise_of_the_valence_top_beyond_its_mean_slope_meV": [68, 0, 44], "what_spin–orbit_coupling_would_add_to_that_rise_meV": [-27, 0, -12], "charge_+1": {"direction": ["[1 1 0]", null, "[1 -1 0]"], "change_in_formation_energy_meV": [-49, 0, 23], "the_same_at_the_conduction_band_meV": [-150, 0, -101], "mean_distance_from_S_to_its_3_nearest_Ge_Å": [2.401, 2.408, 2.41], "mean_distance_from_C_to_its_3_nearest_Ge_Å": [1.991, 1.996, 1.997]}, "charge_0": {"direction": ["[1 -1 0]", null, "[1 1 0]"], "change_in_formation_energy_meV": [-126, 0, -21], "mean_distance_from_S_to_its_3_nearest_Ge_Å": [2.394, 2.402, 2.403], "mean_distance_from_C_to_its_3_nearest_Ge_Å": [1.935, 1.94, 1.941]}, "(+1/0)_above_the_valence_band_eV": [0.161, 0.238, 0.193]}}, "run_times": ["HSE06 relaxation and search for lower states of the perfect supercell, in the DFT code (256 atoms): 84 s on one H200.", "HSE06 relaxation and search for lower states, in the DFT code, 2 runs (256 atoms): 89 to 95 s each on one H100.", "HSE06 relaxations and searches for lower states under strain of the perfect supercell, in the DFT code, 4 runs (256 atoms): 146 to 266 s each on one H200.", "HSE06 relaxations and searches for lower states under strain, in the DFT code, 2 runs (256 atoms): 684 to 774 s each on one H100.", "DD-r²SCAN relaxation and search for lower states of the perfect supercell, in the DFT code (256 atoms): 108 s on one H200.", "DD-r²SCAN relaxation and search for lower states, in the DFT code, 2 runs (256 atoms): 109 to 112 s each on one H100.", "r²SCAN relaxation and search for lower states of the perfect supercell, in the DFT code (256 atoms): 252 s on 32 vCPUs (AMD EPYC).", "r²SCAN relaxation and search for lower states, in the DFT code, 2 runs (256 atoms): 768 to 953 s each on 32 vCPUs (AMD EPYC 9755, Intel Xeon 6975P-C)."]}